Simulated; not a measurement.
{"material": "amorphous Ge₂₃Te₇₇", "family": "chalcogenide glasses", "design": {"Ge": 23, "As": 0, "Sb": 0, "Si": 0, "Ga": 0, "chalcogens": {"Te": 100}}, "nominal_atomic_percent": {"Ge": 23, "Te": 77.0}, "method": "One small cell of this glass, which a learned potential quenched from the melt. r²SCAN-D3 in the DFT code relaxed the atoms without spin, in a cell whose volume the potential had set, and HSE06 was run on the result. A gap lies between a cell's highest filled and lowest empty levels at Γ. The gap without tail states leaves about four orbitals per hundred atoms out of each band. The formation energy is from the elements' crystals, with no correction. The quench is many orders of magnitude faster than any real melt's, and the glass has no hydrogen or pores, so a deposited film may be denser or lighter. This composition may crystallise or unmix when it is really melted. In tests r²SCAN-D3 lowered the potential's resting cells by 20 to 75 meV/atom, so the potential's structures are approximate.", "check_against_measurements": "None of these values has been checked against measurements.", "atoms_in_the_cell": {"Ge": 18, "Te": 61}, "shows_crystalline_order": false, "formation_energy_ev_per_atom": 0.075, "r2scan_gap_ev": 0.332, "r2scan_gap_without_tail_states_ev": 0.887, "hse06_gap_ev": 0.556, "hse06_gap_without_tail_states_ev": 1.2, "relaxation": {"converged": true, "steps": 10, "energy_change_ev": -2.995, "largest_force_left_ev_per_angstrom": 0.053}, "structure_from_the_learned_potential": {"cubic_cell_side_angstrom": 14.121, "positions_angstrom": {"Ge": [[4.0, 12.02, 9.229], [2.042, 8.288, 0.615], [10.96, 12.885, 10.536], [2.83, 6.953, 2.564], [6.789, 4.071, 6.465], [10.221, 7.323, 2.884], [7.843, 12.84, 12.872], [13.285, 5.449, 0.803], [1.46, 3.451, 11.217], [5.722, 4.346, 12.306], [1.819, 8.987, 9.606], [8.09, 6.399, 13.662], [9.577, 9.387, 11.627], [6.005, 6.271, 3.74], [5.256, 9.747, 1.694], [3.802, 0.414, 12.251], [14.101, 7.009, 12.107], [6.342, 9.548, 8.948]], "Te": [[9.681, 6.775, 5.382], [0.789, 3.898, 2.171], [12.21, 0.906, 11.406], [5.294, 7.302, 8.055], [4.898, 10.331, 11.022], [1.732, 13.697, 6.367], [10.7, 2.308, 7.506], [10.18, 1.9, 13.061], [6.508, 3.294, 10.044], [9.84, 13.014, 6.718], [13.141, 12.673, 1.237], [4.652, 0.375, 9.812], [7.595, 3.855, 14.114], [7.639, 0.493, 4.716], [7.587, 5.565, 8.568], [4.563, 5.179, 1.786], [13.237, 8.118, 9.811], [0.706, 0.646, 0.496], [0.654, 10.27, 3.839], [5.563, 13.65, 13.945], [12.708, 13.355, 3.882], [2.588, 7.147, 12.435], [2.274, 8.113, 7.085], [2.649, 5.231, 9.717], [7.83, 7.745, 1.829], [13.915, 8.984, 6.118], [13.065, 5.808, 8.052], [4.458, 4.867, 5.679], [9.213, 10.473, 5.726], [0.668, 1.772, 9.352], [10.931, 5.028, 1.814], [12.068, 12.304, 8.231], [7.722, 10.236, 13.278], [2.188, 1.74, 4.621], [5.57, 11.388, 7.232], [2.337, 3.343, 7.643], [13.5, 8.193, 0.408], [2.906, 10.704, 0.742], [3.383, 2.936, 13.093], [11.632, 10.93, 12.151], [1.413, 11.611, 9.071], [11.447, 9.615, 2.475], [6.145, 2.173, 3.049], [1.517, 13.286, 12.404], [4.358, 8.543, 4.028], [11.482, 1.67, 3.46], [0.927, 5.927, 4.039], [8.974, 9.37, 9.079], [6.164, 11.85, 3.119], [8.379, 13.397, 10.363], [10.263, 6.929, 12.279], [9.533, 13.86, 0.538], [6.029, 6.993, 12.178], [3.833, 0.66, 2.644], [2.855, 11.671, 4.851], [8.976, 11.294, 3.048], [12.549, 3.11, 5.611], [13.318, 4.448, 12.372], [10.917, 4.518, 9.174], [8.449, 4.418, 4.442], [6.691, 1.538, 7.092]]}}, "structure_relaxed_by_dft": {"cubic_cell_side_angstrom": 14.121, "positions_angstrom": {"Ge": [[4.093, 12.116, 9.132], [1.937, 8.234, 0.693], [10.856, 13.004, 10.594], [2.73, 6.877, 2.643], [6.835, 4.075, 6.404], [10.206, 7.123, 2.912], [7.692, 13.016, 12.894], [13.167, 5.282, 0.662], [1.683, 3.395, 11.139], [5.496, 4.613, 11.971], [1.982, 9.113, 9.708], [7.977, 6.447, 13.675], [9.597, 9.52, 11.795], [6.127, 6.257, 3.504], [5.174, 9.704, 1.564], [3.502, 0.112, 12.085], [0.07, 7.028, 12.105], [6.387, 9.631, 8.933]], "Te": [[9.697, 6.621, 5.404], [0.812, 3.902, 1.949], [12.053, 0.952, 11.64], [5.417, 7.446, 7.774], [4.79, 10.345, 10.91], [1.654, 13.675, 6.436], [11.515, 2.215, 8.074], [9.841, 2.205, 12.842], [7.386, 3.769, 10.156], [9.576, 13.138, 6.86], [12.897, 12.506, 1.157], [4.594, 0.459, 9.778], [7.359, 4.0, 0.056], [7.664, 0.92, 4.712], [7.7, 5.836, 8.294], [4.493, 5.307, 1.553], [13.24, 8.116, 9.833], [0.896, 0.095, 0.526], [0.797, 10.261, 3.823], [5.206, 13.339, 13.838], [12.786, 13.0, 3.831], [2.653, 7.088, 12.492], [2.207, 8.075, 7.214], [3.125, 5.116, 9.798], [7.873, 7.825, 1.801], [13.94, 8.543, 5.824], [13.49, 5.794, 8.356], [4.462, 4.952, 5.792], [8.976, 10.583, 5.879], [0.905, 1.747, 9.372], [10.752, 4.868, 1.649], [11.933, 12.705, 8.189], [7.918, 10.462, 13.542], [1.858, 1.786, 4.612], [5.768, 11.552, 7.214], [2.576, 3.421, 7.516], [13.358, 8.07, 0.33], [2.765, 10.672, 0.731], [3.051, 2.465, 13.146], [11.777, 10.947, 11.991], [1.485, 11.751, 9.061], [11.755, 9.129, 3.076], [5.886, 2.317, 3.078], [1.158, 12.985, 12.058], [4.404, 8.444, 3.925], [11.456, 1.35, 3.567], [0.646, 5.862, 3.939], [9.006, 9.495, 9.222], [6.074, 11.925, 2.883], [8.238, 13.423, 10.351], [10.274, 7.063, 12.529], [9.211, 0.215, 0.478], [6.111, 7.309, 12.138], [3.657, 0.799, 2.744], [2.812, 11.6, 5.129], [8.717, 11.131, 3.162], [12.728, 2.706, 5.569], [13.417, 4.488, 12.12], [10.939, 4.71, 9.052], [8.877, 4.013, 4.753], [6.9, 1.655, 7.326]]}}, "run_times": ["a learned potential's quench at 0.5 K/ps in LAMMPS, 4 melts to a run, 4 runs (400 atoms): 5,427 to 5,471 s each on 4 vCPUs (AMD EPYC).", "a learned potential's quench of 6 small cells in LAMMPS (79 atoms): 268 s on 4 vCPUs (AMD EPYC).", "r²SCAN-D3 relaxation, 6 runs (79 to 81 atoms): 150 to 1,007 s each on 16 vCPUs (AMD EPYC, Intel Xeon).", "r²SCAN-D3 single point, 6 runs (79 to 81 atoms): 9 to 21 s each on 16 vCPUs (AMD EPYC).", "HSE06 single point, 6 runs (79 to 81 atoms): 32 to 57 s each on 16 vCPUs (AMD EPYC)."]}